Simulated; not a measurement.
{"series": "Ordered monolayers: R = undec-10-enyl; bare TiN(100); 3.74 molecules per nm²", "what_changes": "the head", "about": "These values are gathered from the members' own records, and the series may have further members that aren't given here. A pair of members is compared in the methods that have both. The methods disagree on it if two put it in opposite orders, each by more than any stated margin, and it's otherwise too close to tell if one is within that margin. Signs are counted likewise. A percentage is null where the mean size is within the margin. Agreement between methods doesn't show that they're right.", "quantities": [{"quantity": "the energy of the equation, per molecule, in eV", "methods_and_checks": ["Plane-wave PAW DFT in VASP 6.6.1, at 0 K with no vibrations. rev-vdW-DF2 relaxed the structures, and r²SCAN+rVV10, optB88-vdW and BEEF-vdW are single points on those. These calculations missed our marks against measured monolayers, as their changes of work function are off by 69 to 87%, mostly too negative, and their energies are unchecked. A second, harder search of 55 random layers found a packing over 0.1 eV lower for 3 of them, by up to 0.3 eV (16%). It moved their changes of work function, which depend strongly on the packing, by about 0.14 eV (12%) on average, and by up to 1.6 eV."], "members": [{"member": "R–COOH → RCOO* + ½ H₂", "rev-vdW-DF2": -3.11, "r²SCAN+rVV10": -3.39, "optB88-vdW": -3.64, "BEEF-vdW": -2.82}, {"member": "R–PO(OH)₂ → RPO₃H* + ½ H₂", "rev-vdW-DF2": -3.87, "r²SCAN+rVV10": -4.24, "optB88-vdW": -4.44, "BEEF-vdW": -3.27}, {"member": "R–SH → RS* + ½ H₂", "rev-vdW-DF2": -1.94, "r²SCAN+rVV10": -2.17, "optB88-vdW": -2.38, "BEEF-vdW": -1.31}], "agreement": {"margin": 0.1, "all methods": {"on_each_member's_sign": {"agree": 3, "disagree": 0}, "on_each_pair's_order": {"agree": 3, "disagree": 0}}, "r²SCAN+rVV10 against rev-vdW-DF2": {"on_each_member's_sign": {"agree": 3, "disagree": 0}, "on_each_pair's_order": {"agree": 3, "disagree": 0}, "mean_difference": -0.293, "mean_absolute_difference_as_percent_of_the_mean_size": 9.9, "mean_absolute_difference_in_changes_between_members_as_percent_of_their_mean_size": 7.3}, "optB88-vdW against rev-vdW-DF2": {"on_each_member's_sign": {"agree": 3, "disagree": 0}, "on_each_pair's_order": {"agree": 3, "disagree": 0}, "mean_difference": -0.513, "mean_absolute_difference_as_percent_of_the_mean_size": 17.3, "mean_absolute_difference_in_changes_between_members_as_percent_of_their_mean_size": 6.7}, "BEEF-vdW against rev-vdW-DF2": {"on_each_member's_sign": {"agree": 3, "disagree": 0}, "on_each_pair's_order": {"agree": 3, "disagree": 0}, "mean_difference": 0.507, "mean_absolute_difference_as_percent_of_the_mean_size": 17.0, "mean_absolute_difference_in_changes_between_members_as_percent_of_their_mean_size": 17.6}}}, {"quantity": "the change of work function, in eV", "methods_and_checks": ["Plane-wave PAW DFT in VASP 6.6.1, at 0 K with no vibrations. rev-vdW-DF2 relaxed the structures, and r²SCAN+rVV10, optB88-vdW and BEEF-vdW are single points on those. These calculations missed our marks against measured monolayers, as their changes of work function are off by 69 to 87%, mostly too negative, and their energies are unchecked. A second, harder search of 55 random layers found a packing over 0.1 eV lower for 3 of them, by up to 0.3 eV (16%). It moved their changes of work function, which depend strongly on the packing, by about 0.14 eV (12%) on average, and by up to 1.6 eV."], "members": [{"member": "R–COOH → RCOO* + ½ H₂", "rev-vdW-DF2": 0.43, "r²SCAN+rVV10": 0.55, "optB88-vdW": 0.47, "BEEF-vdW": 0.55}, {"member": "R–PO(OH)₂ → RPO₃H* + ½ H₂", "rev-vdW-DF2": 0.67, "r²SCAN+rVV10": 0.82, "optB88-vdW": 0.72, "BEEF-vdW": 0.79}, {"member": "R–SH → RS* + ½ H₂", "rev-vdW-DF2": 1.14, "r²SCAN+rVV10": 1.33, "optB88-vdW": 1.18, "BEEF-vdW": 1.27}], "agreement": {"margin": 0.3, "all methods": {"on_each_member's_sign": {"agree": 3, "disagree": 0}, "on_each_pair's_order": {"agree": 2, "disagree": 0, "too_close_to_tell": 1}}, "r²SCAN+rVV10 against rev-vdW-DF2": {"on_each_member's_sign": {"agree": 3, "disagree": 0}, "on_each_pair's_order": {"agree": 2, "disagree": 0, "too_close_to_tell": 1}, "mean_difference": 0.153, "mean_absolute_difference_as_percent_of_the_mean_size": 20.5, "mean_absolute_difference_in_changes_between_members_as_percent_of_their_mean_size": 9.9}, "optB88-vdW against rev-vdW-DF2": {"on_each_member's_sign": {"agree": 3, "disagree": 0}, "on_each_pair's_order": {"agree": 2, "disagree": 0, "too_close_to_tell": 1}, "mean_difference": 0.0433, "mean_absolute_difference_as_percent_of_the_mean_size": 5.8, "mean_absolute_difference_in_changes_between_members_as_percent_of_their_mean_size": 1.4}, "BEEF-vdW against rev-vdW-DF2": {"on_each_member's_sign": {"agree": 3, "disagree": 0}, "on_each_pair's_order": {"agree": 2, "disagree": 0, "too_close_to_tell": 1}, "mean_difference": 0.123, "mean_absolute_difference_as_percent_of_the_mean_size": 16.5, "mean_absolute_difference_in_changes_between_members_as_percent_of_their_mean_size": 1.4}}}]}